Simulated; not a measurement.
{"formula": "ZrPd4As2", "space_group": "P4_2/mnm", "property": "plasma frequency and Fermi velocity", "method": {"name": "r²SCAN", "program": "The DFT code and BoltzTraP2 26.3.1", "known_error": "In our tests on 28 metals, its plasma frequencies missed the measured ones by 13% in the median and were mostly too high, most of all in the magnets Fe and FeSn, at 1.7 and 2.6 times the measured."}, "notes": ["BoltzTraP2 interpolated the bands from 1485 irreducible k-points. The sums over the Fermi surface are at 300 K, without spin–orbit coupling. The plasma frequency is Drude's, unscreened. All electrons are taken to have one mean free path λ, which isn't calculated. Correlations that make electrons heavier are left out."], "values": {"plasma_frequency_eV": 3.7, "rms_fermi_velocity_1e5_m_per_s": 3.25, "resistivity_times_mean_free_path_1e-16_ohm_m2": 13.8, "lowest_plasma_frequency_eV": 3.42, "highest_plasma_frequency_eV": 4.19, "resistivity_times_mean_free_path_along_best_axis_1e-16_ohm_m2": 10.1, "resistivity_times_mean_free_path_along_worst_axis_1e-16_ohm_m2": 16.8}, "structure": {"cell": {"a": 7.55, "c": 4.061}, "sites": [["Zr", "2a", 0, 0, 0], ["Pd", "8i", 0.1736, 0.5742, 0], ["As", "4f", 0.2657, 0.2657, 0]], "relaxed_in": "r²SCAN", "starting_structure": "a guess, made by putting other elements into another crystal's structure, and relaxing or resizing it with learned potentials"}, "ground_state": {"method": "r²SCAN", "program": "dft", "energy_above_hull_meV_per_atom": 112, "magnetic_order": "none"}, "notes_on_the_results": {"notes": ["The plasma frequency is 3.42 eV in the ab plane and 4.19 along c, with a root mean square of 3.70. On their own k-mesh, these sums have 0.82 states per eV and atom at the Fermi level.", "The resistivity times λ is 16.8 × 10⁻¹⁶ Ω m² in the ab plane and 10.1 along c, with a harmonic mean of 13.8."]}, "run_times": {"this_property": ["r²SCAN single point with band energies (14 atoms, 192 k-points, bands at 46 k-points): 36 s on 4 vCPUs (Intel Xeon).", "r²SCAN single point with band energies, 9 runs (14 atoms, 192 k-points): from 18 s (bands at 100 k-points) to 1.8 min (bands at 320 k-points) on 16 vCPUs (Intel Xeon), summing to 6.3 min.", "BoltzTraP2, band interpolation and Boltzmann transport, 5 runs (14 atoms, 9 bands): from 3 s (46 irreducible k-points) to 16 s (1,485 irreducible k-points) on 4 vCPUs (AMD EPYC), summing to 33 s.", "Together these used 1.8 vCPU-hours."]}}